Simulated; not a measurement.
{"formula": "Rb3TcF8", "space_group": "P6_3mc", "property": "Bader charges", "method": {"name": "r²SCAN, with Bader's analysis of the density", "program": "our DFT code", "known_error": "In our tests on over 100 crystals, our DFT code's and VASP's mean charges of an element differed by 0.01 e in the median, and by about 0.3 e at most, in perchlorates, where our DFT code's match a calculation with all the electrons."}, "notes": ["Sites are numbered by element in the order of the structure's list, and are given only where an element's atoms differ by 0.05 e or more.", "A Bader charge is not an oxidation state: in a salt it's usually smaller, and in an alloy it also counts how the atoms share the space.", "Our own script averages the atoms' charges, and gives any maximum of the density on a bond between two like atoms of a non-metal or metalloid to those atoms.", "The remaining notes are on the crystal's structure and ground state.", "r²SCAN can choose the wrong magnetic order, or give one to a crystal that really has none."], "caution": "The crystal's structure or ground state is in some doubt; see the notes after the results.", "structure": {"cell": {"a": 8.254, "c": 7.011}, "sites": [["Rb", "6c", 0.1555, 0.8445, 0], ["Tc", "2b", "1/3", "2/3", 0.4399], ["F", "2a", 0, 0, 0.2528], ["F", "2b", "1/3", "2/3", 0.1618], ["F", "6c", 0.228, 0.772, 0.6106], ["F", "6c", 0.4634, 0.5366, 0.3581]], "relaxed_in": "r²SCAN", "starting_structure": "a guess, made by putting other elements into another crystal's structure, and relaxing or resizing it with learned potentials"}, "values": {"mean_charges_e": {"Rb": 0.92, "Tc": 2.69, "F": -0.68}, "charges_of_unlike_sites_e": {"F1": -0.88, "F2": -0.64, "F3": -0.65, "F4": -0.65}, "mean_basin_volumes_Å3": {"Rb": 25.4, "Tc": 9.3, "F": 15.0}}, "ground_state": {"method": "r²SCAN", "program": "our DFT code", "energy_above_hull_meV_per_atom": 1, "magnetic_order": "antiferromagnetic", "kind_of_order_is_decided_in_this_method": false}, "notes_on_the_results": {"notes": ["The remaining notes are on the crystal's structure and ground state.", "The magnetic order is undecided, since the lowest states are too close to rank with confidence.", "Without a U, the gap in r²SCAN of a compound with moments on an open d shell can be several times too narrow."]}, "run_times": {"this_property": ["Our DFT code, r²SCAN single point with Bader charges (24 atoms, 150 k-points, spin-polarised): 62 s on 16 vCPUs (Intel Xeon)."]}}